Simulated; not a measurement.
{"subject": "Diffusion of Pt along the Σ5 (210)[001] symmetric tilt boundary of Cu (fcc)", "series": ["Solutes and the host's own atoms diffusing along the Σ5 (210)[001] symmetric tilt boundary of Cu (fcc), in which the moving element changes", "Diffusion of Pt along grain boundaries of Cu (fcc), in which the boundary changes", "Diffusion of Pt along the Σ5 (210)[001] symmetric tilt boundary of metals, in which the host changes"], "method": "Plane-wave PAW r²SCAN, at a cutoff of 570 eV, with no spin–orbit coupling, zero-point energy, tunnelling or entropy. The periodic cell has 180 sites and one defect, 8.8 Å from its images. Its size is fixed, as are the atoms at its second boundary, 12.3 Å away. The perfect crystal's cell has 108 sites, and meshes that are about as dense. A learned potential proposed the defect's forms and the hops between them, some of several atoms at once, within about 4.5 Å of the boundary. An optimiser of ours then relaxed on r²SCAN's forces the forms that might be lowest, and the forms and saddles of the lowest routes, aiming at 0.03 eV/Å, on 4 k-points and with a Gaussian smearing of 0.25 eV. Those runs had no spin. It passed by those of the host's hops that the potential, corrected by the case's DFT results, put about 0.3 eV or more under their route's top. Each relaxed hop was traced from end to end, in steps that move no atom by more than about 1 Å, so a short one may have no points but its ends and its top. No frequencies were calculated. Each energy is a single point on 27 k-points, with a search for lower electronic states, extrapolated from a smearing of 0.15 eV. There the program solves a few k-points and interpolates to the rest, and the search's trials take a coarser mesh. The other methods are such single points on r²SCAN's deciding structures, on 27 k-points, scaled to their own volume of Cu: PBEsol (360 eV, lengths × 0.9964) and RPBE (360 eV, lengths × 1.0269). Lengths, charges and moments are r²SCAN's. A route is a chain of hops that carries Pt on without end, at least partly along the named direction, and its migration barrier is its highest point over that defect's lowest form. A guest and its vacancy or extra atom travel together, within about half the cell's width, so routes on which they part are left out. Each activation energy counts from the lowest state in its own cell, so where the boundary binds the mover it can have a higher one than the crystal and still carry more. An activation energy adds the cost of forming that defect from the lowest state of Pt in the same cell, with the host's atoms taken from or given to the perfect crystal.", "known_errors": "In random cases without a gap, a second search, twice as hard and on another potential, changed the easiest direction's value by 0.03 eV on average (2% of the mean value), and by over 0.1 eV in 4 of 32, and the other direction's by 0.02 eV on average (1% of the mean value), and by over 0.1 eV in 3 of 32. In tests, mostly of metals' grain boundaries, a new search in a cell of about twice the area changed the easiest direction's value by 0.15 eV on average (8% of the mean value), and by over 0.1 eV in 7 of 12, and the other direction's by 0.13 eV on average (6% of the mean value), and by over 0.1 eV in 3 of 11. One ordered boundary or interface at 0 K isn't a real one, which is more disordered and has many routes.", "lab_check": "This sort missed its lab check, of activation energies in metals. Differences between guests in one metal were off by 0.41 eV, or 148% of their measured size. Differences between metals' self-diffusion were off by 0.50 eV, or 54% of their measured size. Most guests' measurements are of the triple product, which includes segregation, and were compared with the route's top over the guest in the perfect crystal. The median of three of our higher-energy boundaries stood for a polycrystal. Each was taken in its easiest direction, though a real polycrystal needs the harder ones too.", "clean_boundary": {"method": "r²SCAN", "crystal": "fcc", "sigma": 5, "disorientation_deg": 36.87, "energy_J_m2": 0.999, "excess_volume_A": 0.35, "work_of_separation_J_m2": 2.86, "roomiest_hole_radius_A": 2.02, "roomiest_hole_radius_in_the_bulk_A": 1.79, "repeat_in_coincidence_cells": 1, "found_by": "A search of 1,082 trials on interatomic potentials, ranked by the learned PET-MAD, varied the grains' slide, the boundary's number of atoms and its repeat, at the crystal's composition. r²SCAN relaxed the lowest candidates, and this is the lowest of those that ended soundly, or the simplest that ties with it."}, "in_the_perfect_crystal": [{"defect": "Pt on a site", "searched": {"PET-MAD": {"starts": 5, "forms": 1}, "r²SCAN": {"forms": 1}}, "forms": [{"form": "A", "Pt": {"neighbours_A": {"Cu": [2.57, 2.57, 2.57, 2.57, 2.57, 2.57, 2.57, 2.57, 2.57, 2.57, 2.57, 2.58]}, "next_atom_beyond_those_A": 3.58, "Voronoi_volume_A3": 12.1, "from_the_nearest_Cu_site_A": 0.0, "Bader_charge_e": -0.74}, "over_the_lowest_form_eV": {"r²SCAN": 0.0}}], "lowest_form_over_the_lowest_state_of_Pt_here_eV": {"r²SCAN": 0.0, "PBEsol": 0.0, "RPBE": 0.0}}, {"defect": "Pt in place of Cu, with one Cu vacancy", "searched": {"PET-MAD": {"starts": 20, "forms": 6, "paths": 8}, "r²SCAN": {"forms": 6, "paths": 1}}, "forms": [{"form": "A", "Pt": {"neighbours_A": {"Cu": [2.56, 2.56, 2.57, 2.57, 2.57, 2.57, 2.57, 2.57, 2.58, 2.58, 2.58, 2.58]}, "next_atom_beyond_those_A": 3.58, "Voronoi_volume_A3": 12.0, "from_the_nearest_Cu_site_A": 0.02, "Bader_charge_e": -0.75}, "emptiest_Cu_site_before_it_was_emptied": {"neighbours_A": {"Cu": [2.53, 2.53, 2.53, 2.53, 2.53, 2.53, 2.53, 2.53, 2.53, 2.53, 2.53, 2.53]}, "next_atom_beyond_those_A": 3.58, "Voronoi_volume_A3": 11.4}, "nearest_atom_to_that_site_now_A": 2.5, "Pt_to_that_A": 3.56, "over_the_lowest_form_eV": {"r²SCAN": 0.0}}, {"form": "B", "Pt": {"neighbours_A": {"Cu": [2.54, 2.54, 2.54, 2.54, 2.56, 2.57, 2.59, 2.59, 2.59, 2.59, 2.6]}, "next_atom_beyond_those_A": 3.51, "Voronoi_volume_A3": 13.0, "from_the_nearest_Cu_site_A": 0.06, "Bader_charge_e": -0.71}, "emptiest_Cu_site_before_it_was_emptied": {"neighbours_A": {"Cu": [2.53, 2.53, 2.53, 2.53, 2.53, 2.53, 2.53, 2.53, 2.53, 2.53, 2.53, 2.53]}, "next_atom_beyond_those_A": 3.58, "Voronoi_volume_A3": 11.4}, "nearest_atom_to_that_site_now_A": 2.46, "Pt_to_that_A": 2.46, "over_the_lowest_form_eV": {"r²SCAN": 0.0}}, {"form": "C", "Pt": {"neighbours_A": {"Cu": [2.57, 2.57, 2.57, 2.57, 2.58, 2.58, 2.58, 2.58, 2.58, 2.58, 2.58, 2.58]}, "next_atom_beyond_those_A": 3.58, "Voronoi_volume_A3": 12.1, "from_the_nearest_Cu_site_A": 0.01, "Bader_charge_e": -0.74}, "emptiest_Cu_site_before_it_was_emptied": {"neighbours_A": {"Cu": [2.53, 2.53, 2.53, 2.53, 2.53, 2.53, 2.53, 2.53, 2.53, 2.53, 2.53, 2.53]}, "next_atom_beyond_those_A": 3.58, "Voronoi_volume_A3": 11.4}, "nearest_atom_to_that_site_now_A": 2.48, "Pt_to_that_A": 6.68, "over_the_lowest_form_eV": {"r²SCAN": 0.02}}, {"form": "D", "Pt": {"neighbours_A": {"Cu": [2.57, 2.57, 2.57, 2.57, 2.58, 2.58, 2.58, 2.58, 2.58, 2.58, 2.58, 2.58]}, "next_atom_beyond_those_A": 3.57, "Voronoi_volume_A3": 12.1, "from_the_nearest_Cu_site_A": 0.01, "Bader_charge_e": -0.74}, "emptiest_Cu_site_before_it_was_emptied": {"neighbours_A": {"Cu": [2.53, 2.53, 2.53, 2.53, 2.53, 2.53, 2.53, 2.53, 2.53, 2.53, 2.53, 2.53]}, "next_atom_beyond_those_A": 3.58, "Voronoi_volume_A3": 11.4}, "nearest_atom_to_that_site_now_A": 2.49, "Pt_to_that_A": 5.65, "over_the_lowest_form_eV": {"r²SCAN": 0.04}}], "lowest_form_over_the_lowest_state_of_Pt_here_eV": {"r²SCAN": 1.12, "PBEsol": 1.22, "RPBE": 0.96}, "main_hops": [{"hop": 1, "between_forms": ["B", "B"], "atoms_that_move_A": [["Pt", 2.4]], "Pt_at_the_top": {"neighbours_A": {"Cu": [2.43, 2.43, 2.43, 2.43, 2.72, 2.72, 2.72, 2.72]}, "next_atom_beyond_those_A": 3.3, "Voronoi_volume_A3": 15.0, "Bader_charge_e": -0.6}, "top_over_its_two_ends_eV": {"r²SCAN": [1.19, 1.19]}, "top_over_the_lowest_form_eV": {"r²SCAN": 1.19}}], "lowest_route_in_any_direction": {"hops_in_a_repeat": 5, "repeat_A": 2.53, "highest_hop": 1, "migration_barrier_eV": {"r²SCAN": 1.19, "PBEsol": 1.21, "RPBE": 1.09}}}, {"defect": "Pt as an interstitial, or on a site beside an interstitial Cu atom", "not_calculated": "The learned potential put this defect's forms, and any routes that it found, over 1 eV above another's."}], "at_the_boundary": [{"defect": "Pt on a site", "searched": {"PET-MAD": {"starts": 22, "forms": 6}, "r²SCAN": {"forms": 1}}, "forms": [{"form": "A", "Pt": {"height_A": 0.0, "neighbours_A": {"Cu": [2.65, 2.65, 2.65, 2.65, 2.65, 2.65, 2.65, 2.65, 2.68, 2.68, 2.69, 2.69]}, "next_atom_beyond_those_A": 3.57, "Voronoi_volume_A3": 13.8, "from_the_nearest_Cu_site_A": 0.04, "Bader_charge_e": -0.68}, "over_the_lowest_form_eV": {"r²SCAN": 0.0}}], "lowest_form_over_the_lowest_state_of_Pt_here_eV": {"r²SCAN": 0.0, "PBEsol": 0.0, "RPBE": 0.0}}, {"defect": "Pt in place of Cu, with one Cu vacancy", "searched": {"PET-MAD": {"starts": 219, "forms": 180, "paths": 132}, "r²SCAN": {"forms": 15, "paths": 8, "further_tops_looked_at": 12}}, "forms": [{"form": "A", "Pt": {"height_A": 0.01, "neighbours_A": {"Cu": [2.62, 2.63, 2.64, 2.64, 2.64, 2.64, 2.66, 2.66, 2.66, 2.66, 2.69, 2.69]}, "next_atom_beyond_those_A": 3.57, "Voronoi_volume_A3": 13.6, "from_the_nearest_Cu_site_A": 0.04, "Bader_charge_e": -0.68}, "emptiest_Cu_site_before_it_was_emptied": {"height_A": 1.13, "neighbours_A": {"Cu": [2.27, 2.4, 2.44, 2.44, 2.45, 2.45, 2.47, 2.62, 2.62, 2.7]}, "next_atom_beyond_those_A": 3.44, "Voronoi_volume_A3": 11.8}, "nearest_atom_to_that_site_now_A": 1.67, "Pt_to_that_A": 4.47, "over_the_lowest_form_eV": {"r²SCAN": 0.0}}, {"form": "B", "Pt": {"height_A": 0.0, "neighbours_A": {"Cu": [2.63, 2.64, 2.65, 2.65, 2.65, 2.65, 2.65, 2.65, 2.66, 2.66, 2.68, 2.68]}, "next_atom_beyond_those_A": 3.56, "Voronoi_volume_A3": 13.6, "from_the_nearest_Cu_site_A": 0.03, "Bader_charge_e": -0.69}, "emptiest_Cu_site_before_it_was_emptied": {"height_A": 1.13, "neighbours_A": {"Cu": [2.27, 2.4, 2.44, 2.44, 2.45, 2.45, 2.47, 2.62, 2.62, 2.7]}, "next_atom_beyond_those_A": 3.44, "Voronoi_volume_A3": 11.8}, "nearest_atom_to_that_site_now_A": 1.16, "Pt_to_that_A": 4.47, "host_atoms_well_off_their_sites": 1, "over_the_lowest_form_eV": {"r²SCAN": 0.03}}, {"form": "C", "Pt": {"height_A": 1.31, "neighbours_A": {"Cu": [2.52, 2.56, 2.59, 2.61, 2.62, 2.64, 2.67, 2.73, 2.87, 2.89, 2.93, 2.94]}, "next_atom_beyond_those_A": 3.19, "Voronoi_volume_A3": 14.1, "from_the_nearest_Cu_site_A": 0.48, "Bader_charge_e": -0.65}, "emptiest_Cu_site_before_it_was_emptied": {"height_A": 1.13, "neighbours_A": {"Cu": [2.27, 2.4, 2.44, 2.44, 2.45, 2.45, 2.47, 2.62, 2.62, 2.7]}, "next_atom_beyond_those_A": 3.44, "Voronoi_volume_A3": 11.8}, "nearest_atom_to_that_site_now_A": 1.66, "Pt_to_that_A": 2.09, "over_the_lowest_form_eV": {"r²SCAN": 0.05}}, {"form": "D", "Pt": {"height_A": 0.37, "neighbours_A": {"Cu": [2.6, 2.6, 2.63, 2.64, 2.66, 2.68, 2.78, 2.79, 2.8, 2.8, 2.94, 3.07]}, "next_atom_beyond_those_A": 3.45, "Voronoi_volume_A3": 14.8, "from_the_nearest_Cu_site_A": 0.76, "Bader_charge_e": -0.64}, "emptiest_Cu_site_before_it_was_emptied": {"height_A": 1.13, "neighbours_A": {"Cu": [2.27, 2.4, 2.44, 2.44, 2.45, 2.45, 2.47, 2.62, 2.62, 2.7]}, "next_atom_beyond_those_A": 3.44, "Voronoi_volume_A3": 11.8}, "nearest_atom_to_that_site_now_A": 1.5, "Pt_to_that_A": 1.5, "over_the_lowest_form_eV": {"r²SCAN": 0.1}}, {"form": "E", "Pt": {"height_A": 1.49, "neighbours_A": {"Cu": [2.51, 2.53, 2.55, 2.56, 2.58, 2.6, 2.65, 2.69, 2.71, 2.72, 2.74, 3.0]}, "next_atom_beyond_those_A": 3.53, "Voronoi_volume_A3": 13.3, "from_the_nearest_Cu_site_A": 0.19, "Bader_charge_e": -0.69}, "emptiest_Cu_site_before_it_was_emptied": {"height_A": 1.13, "neighbours_A": {"Cu": [2.27, 2.4, 2.44, 2.44, 2.45, 2.45, 2.47, 2.62, 2.62, 2.7]}, "next_atom_beyond_those_A": 3.44, "Voronoi_volume_A3": 11.8}, "nearest_atom_to_that_site_now_A": 1.54, "Pt_to_that_A": 3.53, "over_the_lowest_form_eV": {"r²SCAN": 0.15}}, {"form": "F", "Pt": {"height_A": 1.06, "neighbours_A": {"Cu": [2.35, 2.51, 2.51, 2.52, 2.52, 2.53, 2.55, 2.64, 2.66, 2.69]}, "next_atom_beyond_those_A": 3.45, "Voronoi_volume_A3": 12.8, "from_the_nearest_Cu_site_A": 0.1, "Bader_charge_e": -0.74}, "emptiest_Cu_site_before_it_was_emptied": {"height_A": 1.13, "neighbours_A": {"Cu": [2.27, 2.4, 2.44, 2.44, 2.45, 2.45, 2.47, 2.62, 2.62, 2.7]}, "next_atom_beyond_those_A": 3.44, "Voronoi_volume_A3": 11.8}, "nearest_atom_to_that_site_now_A": 1.66, "Pt_to_that_A": 4.2, "over_the_lowest_form_eV": {"r²SCAN": 0.47}}, {"form": "G", "Pt": {"height_A": 1.1, "neighbours_A": {"Cu": [2.36, 2.49, 2.51, 2.51, 2.51, 2.53, 2.59, 2.6, 2.65, 2.69]}, "next_atom_beyond_those_A": 3.43, "Voronoi_volume_A3": 12.7, "from_the_nearest_Cu_site_A": 0.05, "Bader_charge_e": -0.74}, "emptiest_Cu_site_before_it_was_emptied": {"height_A": 1.13, "neighbours_A": {"Cu": [2.27, 2.4, 2.44, 2.44, 2.45, 2.45, 2.47, 2.62, 2.62, 2.7]}, "next_atom_beyond_those_A": 3.44, "Voronoi_volume_A3": 11.8}, "nearest_atom_to_that_site_now_A": 1.69, "Pt_to_that_A": 4.38, "over_the_lowest_form_eV": {"r²SCAN": 0.47}}, {"form": "H", "Pt": {"height_A": 1.1, "neighbours_A": {"Cu": [2.36, 2.48, 2.49, 2.52, 2.53, 2.54, 2.6, 2.61, 2.65, 2.65]}, "next_atom_beyond_those_A": 3.43, "Voronoi_volume_A3": 12.7, "from_the_nearest_Cu_site_A": 0.05, "Bader_charge_e": -0.74}, "emptiest_Cu_site_before_it_was_emptied": {"height_A": 1.13, "neighbours_A": {"Cu": [2.27, 2.4, 2.44, 2.44, 2.45, 2.45, 2.47, 2.62, 2.62, 2.7]}, "next_atom_beyond_those_A": 3.44, "Voronoi_volume_A3": 11.8}, "nearest_atom_to_that_site_now_A": 1.7, "Pt_to_that_A": 4.36, "over_the_lowest_form_eV": {"r²SCAN": 0.49}}], "lowest_form_over_the_lowest_state_of_Pt_here_eV": {"r²SCAN": 0.48, "PBEsol": 0.48, "RPBE": 0.38}, "main_hops": [{"hop": 1, "between_forms": ["H", "C"], "atoms_that_move_A": [["Cu", 2.29], ["Pt", 2.06]], "Pt_at_the_top": {"height_A": 1.13, "neighbours_A": {"Cu": [2.39, 2.46, 2.48, 2.59, 2.62, 2.62, 2.64, 2.71, 2.75, 2.81, 2.98]}, "next_atom_beyond_those_A": 3.1, "Voronoi_volume_A3": 13.2, "Bader_charge_e": -0.7}, "top_over_its_two_ends_eV": {"r²SCAN": [0.2, 0.63]}, "top_over_the_lowest_form_eV": {"r²SCAN": 0.68}}, {"hop": 2, "between_forms": ["one that isn't listed", "H"], "atoms_that_move_A": [["Cu", 2.29], ["Cu", 2.2]], "Cu_at_the_top": {"height_A": 1.26, "neighbours_A": {"Cu": [2.34, 2.34, 2.4, 2.41, 2.43, 2.45, 2.54, 2.58, 2.78, 2.91]}, "next_atom_beyond_those_A": 3.02, "Voronoi_volume_A3": 11.8, "Bader_charge_e": -0.02}, "top_over_the_lowest_form_eV": {"r²SCAN": 0.7}}, {"hop": 3, "between_forms": ["one that isn't listed", "D"], "atoms_that_move_A": [["Cu", 2.38], ["Cu", 2.22]], "Cu_at_the_top": {"height_A": 1.35, "neighbours_A": {"Cu": [2.36, 2.37, 2.4, 2.43, 2.47, 2.54, 2.64, 2.74, 2.9, 2.94]}, "next_atom_beyond_those_A": 3.16, "Voronoi_volume_A3": 12.8, "Bader_charge_e": 0.03}, "top_over_the_lowest_form_eV": {"r²SCAN": 0.73}}, {"hop": 4, "between_forms": ["F", "D"], "atoms_that_move_A": [["Cu", 2.23], ["Cu", 2.22]], "Cu_at_the_top": {"height_A": 1.31, "neighbours_A": {"Cu": [2.29, 2.39, 2.44, 2.46, 2.59, 2.63, 2.7], "Pt": [2.38]}, "next_atom_beyond_those_A": 2.92, "Voronoi_volume_A3": 12.6, "Bader_charge_e": 0.05}, "top_over_its_two_ends_eV": {"r²SCAN": [0.32, 0.69]}, "top_over_the_lowest_form_eV": {"r²SCAN": 0.79}}, {"hop": 5, "between_forms": ["E", "G"], "atoms_that_move_A": [["Pt", 2.38], ["Cu", 2.27], ["Cu", 1.67]], "Pt_at_the_top": {"height_A": 1.25, "neighbours_A": {"Cu": [2.43, 2.44, 2.47, 2.49, 2.52, 2.52, 2.62, 2.7, 2.88, 2.91, 2.95]}, "next_atom_beyond_those_A": 3.18, "Voronoi_volume_A3": 12.9, "Bader_charge_e": -0.74}, "top_over_its_two_ends_eV": {"r²SCAN": [0.69, 0.37]}, "top_over_the_lowest_form_eV": {"r²SCAN": 0.84}}], "lowest_route_along_[001]": {"hops_in_a_repeat": 9, "repeat_A": {"[001]": 3.58, "[1-20]": 0.0}, "highest_hop": 4, "migration_barrier_eV": {"r²SCAN": 0.79, "PBEsol": 0.79, "RPBE": 0.6}}, "lowest_route_along_[1-20]": {"hops_in_a_repeat": 8, "repeat_A": {"[001]": 1.79, "[1-20]": 4.0}, "highest_hop": 5, "migration_barrier_eV": {"r²SCAN": 0.84, "PBEsol": 0.85, "RPBE": 0.66}}}, {"defect": "Pt as an interstitial, or on a site beside an interstitial Cu atom", "searched": {"PET-MAD": {"starts": 146, "forms": 48, "paths": 359}, "r²SCAN": {"forms": 15, "paths": 12, "further_tops_looked_at": 7}}, "forms": [{"form": "A", "Pt": {"height_A": 0.0, "neighbours_A": {"Cu": [2.61, 2.64, 2.65, 2.66, 2.66, 2.68, 2.68, 2.72, 2.72, 2.73, 2.73, 2.8, 2.8]}, "next_atom_beyond_those_A": 3.57, "Voronoi_volume_A3": 13.9, "from_the_nearest_Cu_site_A": 0.09, "Bader_charge_e": -0.63}, "Cu_atom_farthest_off_a_site": {"height_A": 0.0, "neighbours_A": {"Cu": [2.27, 2.27, 2.33, 2.34, 2.36, 2.36, 2.36, 2.57, 2.86, 2.87], "Pt": [2.61]}, "next_atom_beyond_those_A": 3.6, "Voronoi_volume_A3": 10.5, "from_the_nearest_Cu_site_A": 1.99}, "Pt_to_that_A": 2.61, "host_atoms_well_off_their_sites": 1, "over_the_lowest_form_eV": {"r²SCAN": 0.0}}, {"form": "B", "Pt": {"height_A": 0.0, "neighbours_A": {"Cu": [2.54, 2.63, 2.63, 2.63, 2.63, 2.64, 2.64, 2.71, 2.71, 2.75, 2.75, 2.76, 2.76]}, "next_atom_beyond_those_A": 3.6, "Voronoi_volume_A3": 13.4, "from_the_nearest_Cu_site_A": 0.17, "Bader_charge_e": -0.68}, "Cu_atom_farthest_off_a_site": {"height_A": 0.0, "neighbours_A": {"Cu": [2.23, 2.23, 2.39, 2.39, 2.39, 2.39, 2.45, 2.46], "Pt": [2.54]}, "next_atom_beyond_those_A": 3.11, "Voronoi_volume_A3": 10.7, "from_the_nearest_Cu_site_A": 1.83}, "Pt_to_that_A": 2.54, "host_atoms_well_off_their_sites": 1, "over_the_lowest_form_eV": {"r²SCAN": 0.13}}, {"form": "C", "Pt": {"height_A": 1.14, "neighbours_A": {"Cu": [2.42, 2.45, 2.48, 2.49, 2.53, 2.53, 2.56, 2.62, 2.71, 2.74, 2.83]}, "next_atom_beyond_those_A": 3.38, "Voronoi_volume_A3": 12.6, "from_the_nearest_Cu_site_A": 0.19, "Bader_charge_e": -0.74}, "Cu_atom_farthest_off_a_site": {"height_A": 0.05, "neighbours_A": {"Cu": [2.24, 2.27, 2.33, 2.35, 2.4, 2.44, 2.49, 2.55], "Pt": [2.45]}, "next_atom_beyond_those_A": 2.95, "Voronoi_volume_A3": 10.7, "from_the_nearest_Cu_site_A": 1.86}, "Pt_to_that_A": 2.45, "host_atoms_well_off_their_sites": 1, "over_the_lowest_form_eV": {"r²SCAN": 0.55}}, {"form": "D", "Pt": {"height_A": 0.0, "neighbours_A": {"Cu": [2.36, 2.36, 2.46, 2.46, 2.46, 2.46, 2.52, 2.59, 2.6]}, "next_atom_beyond_those_A": 2.96, "Voronoi_volume_A3": 11.8, "from_the_nearest_Cu_site_A": 1.9, "Bader_charge_e": -0.78}, "over_the_lowest_form_eV": {"r²SCAN": 0.97}}], "lowest_form_over_the_lowest_state_of_Pt_here_eV": {"r²SCAN": 0.29, "PBEsol": 0.28, "RPBE": 0.26}, "main_hops": [{"hop": 1, "between_forms": ["one that isn't listed", "D"], "atoms_that_move_A": [["Cu", 2.2], ["Pt", 2.12]], "Pt_at_the_top": {"height_A": 0.19, "neighbours_A": {"Cu": [2.36, 2.43, 2.43, 2.47, 2.5, 2.53, 2.57, 2.62, 2.62, 2.8]}, "next_atom_beyond_those_A": 3.24, "Voronoi_volume_A3": 12.3, "Bader_charge_e": -0.74}, "top_over_the_lowest_form_eV": {"r²SCAN": 1.21}}, {"hop": 2, "between_forms": ["C", "D"], "atoms_that_move_A": [["Cu", 2.19], ["Pt", 2.15]], "Pt_at_the_top": {"height_A": 0.19, "neighbours_A": {"Cu": [2.36, 2.43, 2.43, 2.47, 2.51, 2.52, 2.57, 2.61, 2.62, 2.78]}, "next_atom_beyond_those_A": 3.25, "Voronoi_volume_A3": 12.3, "Bader_charge_e": -0.75}, "top_over_its_two_ends_eV": {"r²SCAN": [0.67, 0.26]}, "top_over_the_lowest_form_eV": {"r²SCAN": 1.23}}, {"hop": 3, "between_forms": ["one that isn't listed", "one that isn't listed"], "atoms_that_move_A": [["Cu", 2.02], ["Pt", 1.83], ["Cu", 1.5]], "Pt_at_the_top": {"height_A": 0.0, "neighbours_A": {"Cu": [2.47, 2.49, 2.68, 2.69, 2.71, 2.72, 2.73, 2.73, 2.81, 2.81, 2.88, 3.19]}, "next_atom_beyond_those_A": 3.56, "Voronoi_volume_A3": 14.5, "Bader_charge_e": -0.64}, "top_over_the_lowest_form_eV": {"r²SCAN": 1.38}}, {"hop": 4, "between_forms": ["one that isn't listed", "one that isn't listed"], "atoms_that_move_A": [["Cu", 1.88], ["Pt", 1.56]], "Pt_at_the_top": {"height_A": 1.03, "neighbours_A": {"Cu": [2.34, 2.46, 2.5, 2.53, 2.53, 2.58, 2.66, 2.67, 2.84, 2.93]}, "next_atom_beyond_those_A": 3.28, "Voronoi_volume_A3": 13.7, "Bader_charge_e": -0.69}, "top_over_the_lowest_form_eV": {"r²SCAN": 1.4}}, {"hop": 5, "between_forms": ["D", "B"], "atoms_that_move_A": [["Cu", 2.41], ["Pt", 2.39]], "Pt_at_the_top": {"height_A": 0.0, "neighbours_A": {"Cu": [2.35, 2.35, 2.43, 2.48, 2.48, 2.64, 2.65, 2.65]}, "next_atom_beyond_those_A": 3.02, "Voronoi_volume_A3": 13.3, "Bader_charge_e": -0.66}, "top_over_its_two_ends_eV": {"r²SCAN": [0.51, 1.35]}, "top_over_the_lowest_form_eV": {"r²SCAN": 1.48}}], "lowest_route_along_[001]": {"hops_in_a_repeat": 4, "repeat_A": {"[001]": 3.58, "[1-20]": 0.0}, "highest_hop": 2, "migration_barrier_eV": {"r²SCAN": 1.23, "PBEsol": 1.26, "RPBE": 0.94}}, "lowest_route_along_[1-20]": {"hops_in_a_repeat": 7, "repeat_A": {"[001]": 1.79, "[1-20]": 4.0}, "highest_hop": 5, "migration_barrier_eV": {"r²SCAN": 1.48, "PBEsol": 1.54, "RPBE": 1.19}}}], "result": {"in the perfect crystal": {"carried_in_r²SCAN_by": "Pt in place of Cu, with one Cu vacancy", "activation_energy_eV": {"r²SCAN": 2.31, "PBEsol": 2.43, "RPBE": 2.05}}, "along [001]": {"carried_in_r²SCAN_by": "Pt in place of Cu, with one Cu vacancy", "activation_energy_eV": {"r²SCAN": 1.27, "PBEsol": 1.27, "RPBE": 0.98}}, "along [1-20]": {"carried_in_r²SCAN_by": "Pt in place of Cu, with one Cu vacancy", "activation_energy_eV": {"r²SCAN": 1.32, "PBEsol": 1.33, "RPBE": 1.04}}, "segregation_energy_eV_negative_if_bound": {"r²SCAN": -0.35, "PBEsol": -0.33, "RPBE": -0.21}, "easiest_top_over_the_lowest_state_in_the_perfect_crystal_eV": {"r²SCAN": 0.92, "PBEsol": 0.95, "RPBE": 0.77}, "easiest_direction_less_the_perfect_crystal_eV": {"r²SCAN": -1.04, "PBEsol": -1.15, "RPBE": -1.07}, "agreement": "The methods agree on the sign. In r²SCAN, PBEsol and RPBE the activation energy is lower along the boundary. They span 0.11 eV, or 10% of the largest.", "with_the_segregation_energy_counted": {"about": "That difference plus the segregation energy is the change in the activation energy of the flux of Pt, while it's dilute and in equilibrium with the perfect crystal. A strongly bound one soon fills its sites, and then gains less.", "easiest_direction_less_the_perfect_crystal_eV": {"r²SCAN": -1.39, "PBEsol": -1.48, "RPBE": -1.28}, "agreement": "The methods agree on the sign. In r²SCAN, PBEsol and RPBE that flux has a lower activation energy along the boundary. They span 0.20 eV, or 14% of the largest."}, "log10_rates": {"about": "The common logarithm of (kT/h) exp(−E/kT), per second, with that activation energy as E. The prefactor is assumed, and entropies and correlation are left out, so it may be off by a few powers of ten.", "at_100_C": {"easiest direction": {"r²SCAN": -4.3, "PBEsol": -4.3, "RPBE": -0.3, "spread": 4.0}, "perfect crystal": {"r²SCAN": -18.3, "PBEsol": -19.9, "RPBE": -14.8, "spread": 5.1}}, "at_400_C": {"easiest direction": {"r²SCAN": 3.6, "PBEsol": 3.6, "RPBE": 5.8, "spread": 2.2}, "perfect crystal": {"r²SCAN": -4.1, "PBEsol": -5.0, "RPBE": -2.2, "spread": 2.8}}}}, "structures": {"of": "Pt in place of Cu, with one Cu vacancy, at the boundary, relaxed in r²SCAN", "cell_A": [[10.727, 0.0, 0.0], [3.5757, 7.9954, 0.0], [0.0, 0.0, 24.6857]], "boundary_at_z_A": 12.34, "symbols": "Cu Cu Cu Cu Cu Cu Cu Cu Cu Cu Cu Cu Cu Cu Cu Cu Cu Cu Cu Cu Cu Cu Cu Cu Cu Cu Cu Cu Cu Cu Cu Cu Cu Cu Cu Cu Cu Cu Cu Cu Cu Cu Cu Cu Cu Cu Cu Cu Cu Cu Cu Cu Cu Cu Cu Cu Cu Cu Cu Cu Cu Cu Cu Cu Cu Cu Cu Cu Cu Cu Cu Cu Cu Cu Cu Cu Cu Cu Cu Cu Cu Cu Cu Cu Cu Cu Cu Cu Cu Cu Cu Cu Cu Cu Cu Cu Cu Cu Cu Cu Cu Cu Cu Cu Cu Cu Cu Cu Cu Cu Cu Cu Cu Cu Cu Cu Cu Cu Cu Cu Cu Cu Cu Cu Cu Cu Cu Cu Cu Cu Cu Cu Cu Cu Cu Cu Cu Cu Cu Cu Cu Cu Cu Cu Cu Cu Cu Cu Cu Cu Cu Cu Cu Cu Cu Cu Cu Cu Cu Cu Cu Cu Cu Cu Cu Cu Cu Cu Cu Cu Cu Cu Cu Cu Cu Cu Cu Cu Pt", "lowest_form_A": [[-0.89, 3.9, 0.0], [0.89, 2.36, 1.13], [2.68, 0.77, 1.67], [2.68, 0.77, 23.01], [0.89, 2.36, 23.55], [2.68, 3.9, 0.0], [4.47, 2.36, 1.13], [6.26, 0.77, 1.67], [6.26, 0.77, 23.01], [4.47, 2.36, 23.55], [0.89, 7.9, 0.0], [2.68, 6.36, 1.13], [4.47, 4.77, 1.67], [4.47, 4.77, 23.01], [2.68, 6.36, 23.55], [6.26, 3.9, 0.0], [8.04, 2.36, 1.13], [9.83, 0.77, 1.67], [9.83, 0.77, 23.01], [8.04, 2.36, 23.55], [4.47, 7.9, 0.0], [6.26, 6.36, 1.13], [8.04, 4.77, 1.67], [8.04, 4.77, 23.01], [6.26, 6.36, 23.55], [8.04, 7.9, 0.0], [9.83, 6.36, 1.13], [11.62, 4.77, 1.67], [11.62, 4.77, 23.01], [9.83, 6.36, 23.55], [-0.89, 3.2, 2.57], [0.9, 1.56, 3.41], [0.89, 3.98, 4.16], [-0.9, 2.38, 4.97], [0.89, 0.78, 5.8], [0.88, 3.18, 6.57], [2.68, 1.58, 7.39], [0.88, -0.02, 8.2], [0.87, 2.41, 8.95], [2.69, 0.75, 9.77], [-0.9, 3.26, 10.78], [0.87, 1.61, 11.2], [0.89, 1.64, 13.47], [-0.88, 3.28, 13.89], [2.68, 0.8, 14.92], [0.87, 2.45, 15.73], [0.88, 0.02, 16.49], [2.68, 1.62, 17.3], [0.88, 3.21, 18.11], [0.89, 0.8, 18.89], [-0.9, 2.4, 19.71], [0.89, 4.0, 20.52], [0.9, 1.58, 21.28], [-0.89, 3.21, 22.12], [2.68, 3.2, 2.57], [4.47, 1.57, 3.41], [4.47, 3.99, 4.17], [2.68, 2.39, 4.98], [4.48, 0.79, 5.81], [4.47, 3.2, 6.57], [6.27, 1.59, 7.39], [4.5, -0.03, 8.24], [4.47, 2.41, 8.93], [6.27, 0.76, 9.8], [2.68, 3.19, 10.63], [4.47, 1.61, 11.2], [6.26, 0.26, 12.38], [4.45, 1.68, 13.48], [2.67, 3.24, 14.06], [6.26, 0.84, 14.9], [4.47, 2.45, 15.76], [4.49, 0.01, 16.46], [6.26, 1.63, 17.3], [4.47, 3.23, 18.11], [4.48, 0.81, 18.88], [2.68, 2.41, 19.7], [4.47, 4.01, 20.52], [4.47, 1.58, 21.27], [2.68, 3.21, 22.12], [0.89, 7.2, 2.57], [2.68, 5.57, 3.41], [2.68, 7.98, 4.17], [0.89, 6.38, 4.99], [2.67, 4.78, 5.8], [2.66, 7.18, 6.58], [4.46, 5.59, 7.39], [2.66, 3.99, 8.2], [2.64, 6.4, 8.96], [4.47, 4.76, 9.77], [0.76, 7.11, 10.86], [2.67, 5.6, 11.2], [4.45, 4.06, 12.34], [2.68, 5.64, 13.46], [0.85, 7.22, 13.92], [4.46, 4.8, 14.9], [2.64, 6.44, 15.72], [2.65, 4.03, 16.48], [4.46, 5.62, 17.29], [2.66, 7.21, 18.1], [2.67, 4.81, 18.88], [0.88, 6.4, 19.69], [2.68, 8.0, 20.52], [2.68, 5.58, 21.27], [0.89, 7.21, 22.12], [6.26, 3.21, 2.57], [8.04, 1.57, 3.41], [8.04, 3.99, 4.16], [6.26, 2.39, 4.98], [8.04, 0.78, 5.8], [8.05, 3.19, 6.57], [9.82, 1.57, 7.38], [8.02, -0.03, 8.23], [8.06, 2.42, 8.95], [9.8, 0.74, 9.79], [6.25, 3.2, 10.65], [8.06, 1.61, 11.21], [9.83, 0.06, 12.34], [8.06, 1.68, 13.47], [6.24, 3.24, 14.03], [9.82, 0.81, 14.89], [8.06, 2.46, 15.73], [8.03, 0.02, 16.46], [9.82, 1.61, 17.3], [8.05, 3.22, 18.11], [8.04, 0.81, 18.89], [6.26, 2.42, 19.71], [8.04, 4.0, 20.52], [8.04, 1.58, 21.28], [6.26, 3.21, 22.12], [4.47, 7.2, 2.57], [6.26, 5.57, 3.41], [6.26, 7.98, 4.18], [4.47, 6.38, 4.99], [6.27, 4.79, 5.8], [6.27, 7.19, 6.59], [8.07, 5.58, 7.41], [6.28, 4.0, 8.2], [6.29, 6.4, 8.95], [8.1, 4.77, 9.85], [4.44, 7.18, 10.62], [6.25, 5.61, 11.2], [7.96, 4.04, 12.32], [6.24, 5.64, 13.47], [4.44, 7.22, 14.07], [8.12, 4.81, 14.78], [6.28, 6.43, 15.73], [6.28, 4.04, 16.47], [8.07, 5.61, 17.25], [6.27, 7.21, 18.1], [6.27, 4.81, 18.88], [4.47, 6.4, 19.7], [6.26, 8.0, 20.51], [6.26, 5.58, 21.27], [4.47, 7.21, 22.11], [8.05, 7.2, 2.57], [9.83, 5.56, 3.41], [9.83, 7.98, 4.18], [8.05, 6.38, 4.99], [9.83, 4.78, 5.79], [9.83, 7.18, 6.6], [11.59, 5.57, 7.41], [9.83, 3.98, 8.21], [9.84, 6.36, 9.06], [11.56, 4.77, 9.85], [8.22, 7.1, 10.82], [11.72, 4.02, 12.32], [9.85, 5.67, 12.88], [8.12, 7.2, 13.96], [11.55, 4.82, 14.79], [9.84, 6.42, 15.59], [9.84, 4.02, 16.46], [11.59, 5.61, 17.26], [9.83, 7.21, 18.07], [9.83, 4.8, 18.89], [8.05, 6.4, 19.69], [9.83, 8.0, 20.5], [9.83, 5.58, 21.28], [8.05, 7.21, 22.11], [2.67, 0.06, 12.34]], "top_of_the_easiest_route_A": [[-0.89, 3.9, 0.0], [0.89, 2.36, 1.13], [2.68, 0.77, 1.67], [2.68, 0.77, 23.01], [0.89, 2.36, 23.55], [2.68, 3.9, 0.0], [4.47, 2.36, 1.13], [6.26, 0.77, 1.67], [6.26, 0.77, 23.01], [4.47, 2.36, 23.55], [0.89, 7.9, 0.0], [2.68, 6.36, 1.13], [4.47, 4.77, 1.67], [4.47, 4.77, 23.01], [2.68, 6.36, 23.55], [6.26, 3.9, 0.0], [8.04, 2.36, 1.13], [9.83, 0.77, 1.67], [9.83, 0.77, 23.01], [8.04, 2.36, 23.55], [4.47, 7.9, 0.0], [6.26, 6.36, 1.13], [8.04, 4.77, 1.67], [8.04, 4.77, 23.01], [6.26, 6.36, 23.55], [8.04, 7.9, 0.0], [9.83, 6.36, 1.13], [11.62, 4.77, 1.67], [11.62, 4.77, 23.01], [9.83, 6.36, 23.55], [-0.89, 3.23, 2.57], [0.9, 1.61, 3.42], [0.91, 4.04, 4.16], [-0.89, 2.46, 4.99], [0.9, 0.87, 5.81], [0.92, 3.28, 6.57], [2.72, 1.69, 7.42], [0.9, 0.12, 8.24], [0.92, 2.56, 8.91], [2.78, 0.94, 9.85], [-0.96, 3.37, 10.61], [2.68, 0.18, 12.42], [1.13, 2.01, 13.66], [-1.04, 3.09, 13.94], [2.59, 0.62, 14.94], [0.83, 2.3, 15.9], [0.85, -0.15, 16.5], [2.67, 1.5, 17.32], [0.89, 3.13, 18.17], [0.87, 0.72, 18.89], [-0.91, 2.33, 19.72], [0.89, 3.94, 20.54], [0.88, 1.54, 21.28], [-0.9, 3.19, 22.12], [2.69, 3.23, 2.57], [4.48, 1.6, 3.41], [4.47, 4.04, 4.17], [2.7, 2.45, 4.99], [4.48, 0.86, 5.8], [4.48, 3.28, 6.61], [6.26, 1.69, 7.41], [4.5, 0.11, 8.21], [4.5, 2.53, 9.06], [6.27, 0.91, 9.84], [2.83, 3.43, 10.82], [4.63, 1.75, 11.51], [6.27, 0.04, 12.4], [3.56, 2.42, 13.51], [6.19, 0.66, 14.9], [4.49, 2.24, 15.72], [4.44, -0.11, 16.52], [6.27, 1.46, 17.3], [4.45, 3.09, 18.1], [4.47, 0.71, 18.9], [2.68, 2.32, 19.72], [4.46, 3.94, 20.52], [4.47, 1.53, 21.28], [2.68, 3.18, 22.12], [0.9, 7.22, 2.57], [2.69, 5.6, 3.42], [2.69, 8.04, 4.18], [0.91, 6.45, 5.0], [2.7, 4.86, 5.81], [2.69, 7.28, 6.61], [4.47, 5.71, 7.41], [2.73, 4.11, 8.24], [2.69, 6.52, 9.06], [4.48, 4.97, 9.83], [0.91, 7.35, 10.72], [2.7, 5.86, 11.53], [4.65, 4.31, 12.28], [2.66, 4.7, 13.62], [1.2, 6.79, 13.56], [4.61, 4.59, 14.9], [2.69, 6.24, 15.59], [2.68, 3.87, 16.39], [4.44, 5.47, 17.28], [2.66, 7.08, 18.07], [2.68, 4.7, 18.88], [0.9, 6.32, 19.7], [2.67, 7.94, 20.51], [2.68, 5.53, 21.28], [0.9, 7.18, 22.12], [6.26, 3.23, 2.57], [8.05, 1.61, 3.42], [8.05, 4.04, 4.17], [6.26, 2.46, 4.99], [8.05, 0.87, 5.81], [8.04, 3.29, 6.58], [9.84, 1.7, 7.39], [8.06, 0.1, 8.22], [8.02, 2.53, 8.97], [9.8, 0.93, 9.8], [6.28, 3.38, 10.65], [7.99, 1.8, 11.32], [9.88, 0.33, 12.3], [8.04, 1.28, 13.57], [6.21, 2.96, 13.77], [9.98, 0.66, 14.83], [8.02, 2.29, 15.72], [8.08, -0.14, 16.37], [9.78, 1.47, 17.32], [8.02, 3.1, 18.14], [8.04, 0.69, 18.89], [6.24, 2.32, 19.71], [8.03, 3.95, 20.53], [8.04, 1.53, 21.28], [6.25, 3.19, 22.12], [4.47, 7.23, 2.57], [6.26, 5.61, 3.41], [6.26, 8.03, 4.17], [4.47, 6.46, 4.99], [6.25, 4.87, 5.8], [6.26, 7.29, 6.58], [8.05, 5.7, 7.38], [6.24, 4.12, 8.2], [6.27, 6.56, 8.95], [8.04, 4.94, 9.77], [4.49, 7.34, 10.69], [6.32, 5.84, 11.24], [8.03, 4.17, 12.31], [6.34, 5.6, 13.51], [4.23, 6.86, 13.63], [8.0, 4.65, 14.93], [6.24, 6.3, 15.78], [6.26, 3.85, 16.52], [8.02, 5.5, 17.34], [6.23, 7.11, 18.14], [6.23, 4.71, 18.91], [4.44, 6.33, 19.7], [6.24, 7.94, 20.53], [6.24, 5.54, 21.28], [4.46, 7.18, 22.12], [8.05, 7.22, 2.57], [9.84, 5.6, 3.42], [9.84, 8.03, 4.17], [8.05, 6.45, 4.98], [9.85, 4.86, 5.8], [9.85, 7.28, 6.58], [11.66, 5.68, 7.42], [9.85, 4.12, 8.2], [9.86, 6.52, 8.96], [11.69, 4.91, 9.87], [8.08, 7.38, 10.68], [9.81, 5.77, 11.23], [11.42, 4.23, 12.33], [9.72, 5.63, 13.52], [8.0, 7.28, 14.0], [11.45, 4.61, 14.93], [9.78, 6.32, 15.77], [9.76, 3.88, 16.54], [11.63, 5.48, 17.27], [9.85, 7.1, 18.12], [9.83, 4.72, 18.91], [8.04, 6.33, 19.72], [9.83, 7.93, 20.52], [9.83, 5.53, 21.28], [8.04, 7.18, 22.12], [0.93, 1.84, 11.29]]}, "run_times": ["search for forms and paths on the learned potential PET-MAD, 25 runs (107 to 181 atoms): 1 to 2,982 s each on 8 vCPUs (AMD EPYC, AMD EPYC 9755, Intel Xeon).", "search for forms and paths on the learned potential PET-MAD, 3 runs (179 to 181 atoms): 37 to 3,656 s each on 16 vCPUs (AMD EPYC, AMD EPYC 9755).", "r²SCAN relaxations of forms, paths and saddles in the DFT code, 49 runs (179 to 181 atoms): 85 to 4,531 s each on 16 vCPUs (AMD EPYC, Intel Xeon).", "r²SCAN single point, with a search for lower electronic states, in the DFT code, 23 runs (107 to 181 atoms): 41 to 103 s each on one H200.", "PBEsol stresses of the perfect crystal, for its lattice, in the DFT code (1 atoms): 4 s on 16 vCPUs (AMD EPYC).", "PBEsol single point, with a search for lower electronic states, in the DFT code, 4 runs (180 to 181 atoms): 26 to 31 s each on one H200.", "RPBE stresses of the perfect crystal, for its lattice, in the DFT code (1 atoms): 5 s on 16 vCPUs (AMD EPYC).", "RPBE single point, with a search for lower electronic states, in the DFT code, 3 runs (180 to 181 atoms): 31 to 33 s each on one H200.", "PBEsol single point, with a search for lower electronic states, in the DFT code, 5 runs (179 to 180 atoms): 534 to 680 s each on 16 vCPUs (AMD EPYC).", "RPBE single point, with a search for lower electronic states, in the DFT code, 5 runs (179 to 180 atoms): 443 to 500 s each on 16 vCPUs (AMD EPYC).", "r²SCAN relaxations of forms, paths and saddles in the DFT code, 8 runs (181 atoms): 10 to 37 s each on one H100.", "force constants on the learned potential PET-MAD, from which DFT's optimiser starts, 6 runs (181 atoms): 67 to 97 s each on 8 vCPUs (AMD EPYC 9755).", "r²SCAN single point, with a search for lower electronic states, in the DFT code, 6 runs (107 to 181 atoms): 39 to 91 s each on one H100.", "PBEsol single point, with a search for lower electronic states, in the DFT code (181 atoms): 33 s on one H100.", "RPBE single point, with a search for lower electronic states, in the DFT code, 2 runs (181 atoms): 32 to 34 s each on one H100.", "r²SCAN single point, with a search for lower electronic states, in the DFT code (180 atoms): 584 s on 32 vCPUs (AMD EPYC).", "r²SCAN relaxations of forms, paths and saddles in the DFT code, 5 runs (107 to 108 atoms): 141 to 454 s each on 8 vCPUs (AMD EPYC).", "PBEsol single point, with a search for lower electronic states, in the DFT code, 5 runs (107 to 108 atoms): 311 to 444 s each on 8 vCPUs (AMD EPYC).", "RPBE single point, with a search for lower electronic states, in the DFT code, 5 runs (107 to 108 atoms): 333 to 467 s each on 8 vCPUs (AMD EPYC).", "r²SCAN single point, with a search for lower electronic states, in the DFT code (108 atoms): 474 s on 16 vCPUs (AMD EPYC)."]}